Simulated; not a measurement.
{"reaction": "InF3 + Si(CH3)3(N(CH3)2) → In(N(CH3)2)F2 + SiF(CH3)3", "what": "Exchange of ligands in the gas: F on In changes places with N(CH3)2 on the Si of Si(CH3)3(N(CH3)2).", "about": "One reaction of two uncharged molecules in the gas. The first is a precursor for atomic layer or chemical vapour deposition, a fragment of one or the product of its earlier exchanges, and the other a co-reactant, etchant, by-product or radical that it may meet. Such reactions run where doses overlap, and are only analogues of those on a surface. The reaction was listed by rule, so the same pair may react faster in another way, and its molecules may never have been made. Each is taken as a monomer, though some, such as BH3 and many of Al's, dimerise. Formulas show which atoms are joined, and no multiple bonds.", "method": {"program": "PySCF 2.15.1, in Gaussian basis sets with density fitting. Elements beyond Kr have scalar-relativistic core potentials, and lighter ones no relativity.", "search": "The learned potential OrbMol-v2 searched each molecule's shapes, conformers and spins. It sought the path from random guesses with the bonds half made, and by drawing the free molecules together, and followed each saddle down on both sides. Isomers of one complex are taken to interconvert freely.", "structures": "The lowest few forms of each molecule and the lowest path's saddles were relaxed in ωB97X-D3(BJ), in def2-TZVP with def2-SVP on C and H. So were that path's intermediates, and the reactants' complex and the deepest one where the potential binds them by over 34 kJ/mol, in one whole spin. That functional also gave the harmonic vibrations (by finite differences), the dipoles, the Mayer bond orders and the Hirshfeld charges, whose free atoms are spherical, spin-restricted Hartree–Fock ones.", "energies": "Single points on those structures in def2-TZVPD, with no counterpoise correction. ωB97M-V is the main method, and each molecule has the spin that is lowest in it. Open shells are unrestricted, and so is a singlet saddle, pair's complex or molecule with a partly filled d shell, where ωB97X-D3(BJ) finds that lower. Those states were tested for stability only in that functional, from which the others start. The d⁰ molecules of Cr, Ru and Os were tested too, unless a doubt says otherwise, but are taken as open shells only where all four functionals prefer that by 8 kJ/mol or more, since exact exchange favours it. Other singlet molecules are restricted and untested. r²SCAN has no exact exchange, and usually puts barriers too low. Spin–orbit coupling is left out, but for the levels of free O, OH and halogen atoms, which are from separate first-order PBE0 runs in our DFT code.", "CCSD(T)": "On restricted Hartree–Fock orbitals with a frozen core, in def2-TZVPP, plus MP2's change on going to def2-QZVPP. It isn't extrapolated to a complete basis. Transition metals' outer s and p shells, and the d shells of Ga to Br and In to I, are correlated in these valence bases with no counterpoise correction, which overbinds their saddles and complexes (by up to 26 kJ/mol, or 39%, in a few tests in MP2).", "thermal_terms": "Ideal gases at 1 bar, of rigid rotors with unscaled harmonic vibrations, each in one conformer. The entropy of modes under about 100 cm⁻¹ is damped by Grimme's formula. All the methods share these terms.", "rates": "Transition-state theory from the free reactants over each saddle, with Eckart's tunnelling. That is in series with their meeting, as hard spheres 5 Å across, and with the products' parting, by detailed balance with such a meeting (or for a single product, with its falling apart at kT/h). They're forward rates, in the limit of high pressure, with any complex in a steady state. An error of 10 kJ/mol changes one eightfold at 300 °C. The shared entropies' error can be tenfold too, and isn't in the spread."}, "known_errors": ["Against measurements on small molecules, ωB97M-V missed three of our five marks. Its reaction enthalpies are off by 7 kJ/mol on average (8%) in 27 cases with no transition metal, which passed, and by 20 (24%) in 14 with one, which missed. Its 16 rates of abstraction are off threefold on average, which passed. Its 12 other rates are off twentyfold, and their changes between like cases by 106%, which missed. The worst are its only two of transition metals: Ti(NMe2)4 with NH3 is ten million times too slow, for no known reason, and Fe(CO)4 with H2, which changes spin, 20,000 times too fast. Its 20 activation energies are off by 7 kJ/mol (42%), which missed. In that order CCSD(T), which lacks that Ti case, is off by 6%, 16%, elevenfold, eightfold and 21%. Four more cases have no calculated rate. Nearly all the rates are of silanes and germanes, and none is of Mo, W, Ru, Rh or Ir, nor of an exchange between centres, a silylation, an addition to an oxo or a transfer of O.", "In 47 random cases with a rate, most of them small, a separate search from other random starts gave one over ten times higher in 1 (2%), by 300,000 times, and over ten times lower in 2.", "DFT refines only the potential's lowest saddle for a stage, unless that fails. "], "molecules": {"InF3": {"spin": "singlet", "reacting_bonds": ["In–F 1.92 Å, order 0.91"], "charges_e": ["In +0.99"], "dipole_D": 0.01, "symmetry_number": 6}, "Si(CH3)3(N(CH3)2)": {"spin": "singlet", "reacting_bonds": ["Si–N 1.74 Å, order 1.07"], "charges_e": ["Si +0.41"], "dipole_D": 0.31, "symmetry_number": 1}, "In(N(CH3)2)F2": {"spin": "singlet", "reacting_bonds": ["In–N 1.97 Å, order 1.12"], "charges_e": ["In +0.83"], "dipole_D": 3.84, "symmetry_number": 2}, "SiF(CH3)3": {"spin": "singlet", "reacting_bonds": ["Si–F 1.62 Å, order 1.07"], "charges_e": ["Si +0.45"], "dipole_D": 1.9, "symmetry_number": 3}}, "reaction_enthalpy_at_298_K_kJ_mol": {"ωB97M-V": -67.6, "PW6B95-D3(BJ)": -70.8, "PBE0-D3(BJ)": -67.3, "r²SCAN-D4": -69.5, "CCSD(T)": -76.1, "range": "8.8 kJ/mol, 13% of their mean size", "signs": "agree"}, "of_which_zero_point_kJ_mol": -0.5, "reaction_entropy_at_298_K_J_mol_K": 4.6, "ωB97M-V_reaction_free_energy_at_1_bar_kJ_mol": {"100 °C": -69.0, "200 °C": -69.0, "300 °C": -68.9, "400 °C": -68.8}, "paths": [{"whole_spin": "singlet", "tries": 128, "path": "The lowest found. A lower one may exist.", "stages": [{"saddle_between": "the reactants' complex and the products' complex, by descents on the potential, whose saddle is like this one", "imaginary_mode_cm-1": "102i", "enthalpy_over_the_free_reactants_at_298_K_kJ_mol": {"ωB97M-V": -66.5, "PW6B95-D3(BJ)": -64.6, "PBE0-D3(BJ)": -58.4, "r²SCAN-D4": -67.0, "range": "8.6 kJ/mol, 13% of their mean size", "signs": "agree"}, "of_which_zero_point_kJ_mol": 9.3, "entropy_at_298_K_J_mol_K": -205.6, "parting": ["In–F 2.12 Å, order 0.33", "Si–N 2.12 Å, order 0.57"], "forming": ["In–N 2.09 Å, order 0.64", "Si–F 1.86 Å, order 0.59"], "charge_on_the_first_reactants_atoms_e": -0.12, "structure_Å": "In 0.00 0.00 0.00; F 0.24 1.92 0.88; F 0.03 -1.41 1.34; F -1.53 0.04 -1.20; C 2.88 -0.13 -0.92; H 3.00 -0.79 -0.05; H 3.83 0.39 -1.09; H 2.67 -0.76 -1.80; N 1.79 0.83 -0.70; C 1.50 1.57 -1.94; H 1.15 0.90 -2.74; H 2.40 2.09 -2.30; H 0.71 2.32 -1.76; Si 2.08 2.17 0.93; C 1.64 3.65 2.03; H 1.19 4.47 1.45; H 2.56 4.06 2.49; H 0.94 3.38 2.84; C 2.68 0.82 2.08; H 3.69 0.46 1.80; H 2.74 1.22 3.10; H 2.02 -0.06 2.12; C 3.44 3.03 -0.06; H 4.04 2.40 -0.74; H 4.12 3.48 0.68; H 3.03 3.87 -0.64"}], "lowest_complexes_found": [{"what": "the reactants' complex", "enthalpy_over_the_free_reactants_at_298_K_kJ_mol": {"ωB97M-V": -165.5, "PW6B95-D3(BJ)": -159.6, "PBE0-D3(BJ)": -158.2, "r²SCAN-D4": -163.9, "range": "7.3 kJ/mol, 5% of their mean size", "signs": "agree"}, "entropy_at_298_K_J_mol_K": -182.6, "parting": ["In–F 1.96 Å, order 0.78", "Si–N 1.82 Å, order 0.82"], "forming": ["In–N 2.21 Å, order 0.44", "Si–F 3.52 Å, order 0.02"], "charge_on_the_first_reactants_atoms_e": -0.37}]}], "rates": {"°C": [100, 200, 300, 400], "log10_rate_constant_cm3_per_molecule_and_s": {"ωB97M-V": [-9.6, -9.9, -10.8, -11.5], "PW6B95-D3(BJ)": [-9.6, -10.0, -10.9, -11.7], "PBE0-D3(BJ)": [-9.7, -10.6, -11.5, -12.1], "r²SCAN-D4": [-9.6, -9.9, -10.7, -11.5], "range": [0.1, 0.7, 0.8, 0.6]}, "ωB97M-V_log10_chance_per_collision": [0.0, -0.4, -1.3, -2.1], "ωB97M-V_limited_at_300_°C_by": "a saddle", "ωB97M-V_tunnelling_factor_at_the_highest_saddle": [1.0, 1.0, 1.0, 1.0]}, "doubts": ["Some of these results are doubtful; see the notes after them."], "notes_on_the_results": {"doubts": ["Its highest saddle lies below the free reactants in electronic energy, where transition-state theory overstates the rate. No barrier was sought on the way into the complex before it."]}, "run_times": ["search over shapes, conformers and spins, with the learned potential OrbMol-v2, 4 runs (4 to 22 atoms): 20 to 74 s each on 4 vCPUs (AMD EPYC).", "ωB97X-D3(BJ) relaxations and vibrations, and single points in four functionals, in PySCF (4 atoms): 51 s on 4 vCPUs (AMD EPYC).", "ωB97X-D3(BJ) relaxations and vibrations, and single points in four functionals, in PySCF, 3 runs (12 to 22 atoms): 220 to 660 s each on 8 vCPUs (AMD EPYC, Intel Xeon).", "search for a reaction's path, with the learned potential OrbMol-v2, 2 runs (26 atoms): 1,247 to 1,255 s each on 16 vCPUs (AMD EPYC).", "ωB97X-D3(BJ) saddle search and vibrations, and single points in four functionals, in PySCF (26 atoms): 3,776 s on 16 vCPUs (AMD EPYC).", "ωB97X-D3(BJ) relaxation of a complex, its vibrations, and single points in four functionals, in PySCF (26 atoms): 2,097 s on 16 vCPUs (AMD EPYC).", "CCSD(T) in a triple-zeta basis, and MP2 in that and a quadruple-zeta one, in PySCF (4 atoms): 72 s on 4 vCPUs (AMD EPYC).", "CCSD(T) in a triple-zeta basis, and MP2 in that and a quadruple-zeta one, in PySCF (22 atoms): 2,165 s on 32 vCPUs (AMD EPYC).", "CCSD(T) in a triple-zeta basis, and MP2 in that and a quadruple-zeta one, in PySCF (12 atoms): 1,279 s on 16 vCPUs (AMD EPYC).", "CCSD(T) in a triple-zeta basis, and MP2 in that and a quadruple-zeta one, in PySCF (14 atoms): 721 s on 8 vCPUs (AMD EPYC)."]}